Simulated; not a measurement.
{"property": "local vibrational modes of a defect", "host": "polar orthorhombic HfO₂", "formula": "HfO2", "defect": "N on a site of O paired with Y on a site of Hf", "symbol": "N_O–Y_Hf", "charge": "+1", "space_group_of_the_host": "Pca2_1", "series": ["Local modes of N on a site of O paired with another defect, in polar orthorhombic HfO₂", "Local modes of N_O–Y_Hf in polar orthorhombic HfO₂, by charge", "Local modes of N_O–Y_Hf(+1) across hosts"], "method": "Every value is calculated by DFT, and not measured, in the plane-wave PAW program VASP 6.6.1, and is in the meta-GGA r²SCAN unless it's under another method's name. The cell has 96 sites, on the lattice of r²SCAN in our DFT code, with one mean-value k-point, a cutoff of 500 eV and the PAW files Hf_sv_GW, N_GW_new, O_GW_new and Y_sv. Its charge has a uniform background, and its forces no correction for that. Each run began with a rough one in PBEsol, from neutral atoms, whose mismatch in charge can set off a BRMIX warning there. The form and spin that it starts from were the lowest at this charge in HSE06, in a search of many sites, shapes and spins in our DFT code, on an earlier build, in which this charge is stable for some Fermi levels. That leaves out states whose carrier spreads into the host's bands. Such a search misses a lower form in about 4% of cases. r²SCAN relaxed that start, and moved the light atom (N#1) by ±0.02 Å along three axes. The other force constants began as the perfect supercell's in r²SCAN, with guessed springs for new bonds. Those that a local mode needs were then calculated, by further moves along it, until at least 95% of it lay along calculated moves. That analysis is by our own code. To compare methods, the screened hybrid HSE06 and the GGAs PBEsol and RPBE were each set to relax the defect in that cell, and to move it there along the highest of those modes, up to three (only the highest of a degenerate set), allowing for a small change in their shape. All keep that one lattice. Each method's own would change its values. There is no dispersion term, spin–orbit coupling, temperature or zero-point expansion of the lattice.", "lab_check": "For modes of heavier atoms, r²SCAN passed a check against 45 measured lines in semiconductors, with none in an oxide. It found no mode for one. Its harmonic values of the rest were 2.0% off on average and 9% at worst, and its changes between defects in one host were 8% off, with the right sign in 269 of the 270 that were over 3%. HSE06 was about 2% off, and PBEsol and RPBE 3 to 4% too low. Over both H and heavier atoms, 45 isotope shifts were 4.6% off. Most of the measured lines were read in abstracts, reviews and tables, and no mode in a gap of the host's bands was among them.", "known_error": "In 95 defects in oxides, nitrides and other crystals with wide gaps, a cell of about twice this size changed local modes by 0.5% on average and 2.6% at most, but for one that relaxed otherwise. A 2×2×2 k-mesh changed those of about 120 defects by 0.2% on average and 3% at most. Harder PAW files at 950 eV changed 115 defects' modes by 0.5% on average and 7% at most. Moving every atom changed three defects' by at most 0.2%. A mode near a band's edge can count as local in one cell and not in another, and one can be missed if it's weakly localised, above all in a gap, or if it lies mostly on a displaced neighbour. Under 1,000 cm⁻¹ HSE06's values, which come from its forces, are now and then rough. ", "definitions": "A local mode here lies outside the perfect crystal's phonon bands (over 1% above their top, or in a gap and 2.5% clear of them), and has at least 30% of its kinetic energy on the light atoms and their neighbours. The defect's other atoms may have modes of their own, which are given apart, and only where they were calculated and lie over 2% above the bands. The point group is that of the atoms within about 3 Å of the defect, to 0.05 Å. Modes that it makes degenerate are given as one, at their mean, since the cell's shape and its k-points can split them, and can lower the point group too. Wavenumbers are harmonic unless they're called anharmonic, and are for each element's commonest isotope. Whether a mode shows in infrared absorption or Raman scattering isn't calculated. A light atom's force constants and own wavenumbers are with every other atom held, along its three principal axes, and aren't lines of a spectrum. Its quartiles are those of the wavenumbers among which its kinetic energy along that axis is shared once all atoms move. Inside the host's bands these are rough, since they rest mostly on the perfect crystal's force constants, and are no sharp lines. A small v is a vacancy.", "structure_in_r²SCAN": {"shape": "One N lies 0.60 Å from a 3-fold site of O, with 1 O at 1.38 Å, 2 Hf at 2.15 to 2.22 Å and 1 Y at 2.60 Å. One Y lies on a 7-fold site of Hf, with 7 O at 2.15 to 3.04 Å and 1 N at 2.60 Å. Those two atoms are 2.60 Å apart. Of the host's other atoms, these have drawn apart: Hf–O from 2.14 to 3.05 Å.", "point_group": "C1", "atoms_Å": {"N#1": "0.000 0.000 0.000", "O#2": "-1.328 -0.313 -0.208", "Hf#3": "-1.281 1.587 0.690", "Hf#4": "1.450 -1.577 0.566", "Y#5": "1.103 1.259 -1.992"}, "largest_force_left_eV/Å": 0.005}, "electrons_in_r²SCAN": {"net_spin_μB": 1, "moments_in_the_atoms'_spheres_μB": {"N#1": 0.5, "O#2": 0.18}, "least_gap_within_one_spin_at_the_k_point_eV": 1.63, "energies_of_other_net_spins_above_it_unrelaxed_eV": {"3 μB": 4.59}}, "top_of_the_host's_phonon_bands_in_r²SCAN": "786 cm⁻¹, from the force constants of a perfect cell of 144 sites. Those lack the long-range field of the longest longitudinal optical waves, which may lie higher, or in a gap. Without that field a gap among the optical bands can also close, and a mode in it then isn't listed.", "local_modes": [{"r²SCAN_wavenumber_cm⁻¹": 1045, "degeneracy": 1, "lies": "33% above the host's phonon bands", "motion": "It mainly stretches O#2–N#1.", "shares_of_its_kinetic_energy": {"N#1": 0.56, "O#2": 0.43}, "moves_for_a_longest_of_1": {"N#1": "0.99 0.07 0.11", "O#2": "-0.75 -0.26 -0.20"}, "changes_of_bonds_with_those_moves": {"N#1–O#2": 1.8, "N#1–Hf#3": 0.52, "N#1–Hf#4": -0.64, "N#1–Y#5": -0.37}, "isotopes_in_r²SCAN": [{"change": "¹⁵N in place of ¹⁴N at N#1", "wavenumber_cm⁻¹": 1025, "shift_cm⁻¹": -19.6}, {"change": "¹⁸O in place of ¹⁶O at O#2", "wavenumber_cm⁻¹": 1020, "shift_cm⁻¹": -25.0}], "by_method_cm⁻¹": {"r²SCAN": 1045, "HSE06": 1144, "PBEsol": 1059, "RPBE": 1012}, "methods'_range_as_%_of_their_mean": 12.4}], "light_atoms_in_r²SCAN": [{"atom": "N#1", "neighbours_Å": {"O#2": 1.38, "Hf#3": 2.153, "Hf#4": 2.216, "Y#5": 2.602}, "principal_axes": [{"axis": "-0.99 0.10 -0.08", "force_constant_eV/Å²": 34.5, "own_wavenumber_cm⁻¹": 819, "quartiles_cm⁻¹": [280, 1040, 1040]}, {"axis": "0.09 0.98 0.18", "force_constant_eV/Å²": 17.5, "own_wavenumber_cm⁻¹": 583, "quartiles_cm⁻¹": [520, 620, 650]}, {"axis": "0.09 0.17 -0.98", "force_constant_eV/Å²": 6.3, "own_wavenumber_cm⁻¹": 350, "quartiles_cm⁻¹": [300, 340, 390]}]}], "bonds_by_method_Å": {"N#1–O#2": {"r²SCAN": 1.38, "HSE06": 1.355, "PBEsol": 1.371, "RPBE": 1.391}}, "host_crystal": {"primitive_cell_Å": ["0.0000 5.0301 0.0000", "0.0000 0.0000 5.0588", "5.2461 0.0000 0.0000"], "supercell_matrices": {"96 sites": [[0, 0, 2], [1, 2, 0], [-2, 0, 1]]}}, "run_times": ["r²SCAN relaxation, force constants and local modes, in VASP, in the small cell (96 atoms): 3,369 s on 32 vCPUs (Intel Xeon).", "HSE06 relaxation and displacements, in VASP, in the small cell (96 atoms): 6,744 s on 32 vCPUs (Intel Xeon).", "PBEsol relaxation and displacements, in VASP, in the small cell (96 atoms): 898 s on 32 vCPUs (Intel Xeon).", "RPBE relaxation and displacements, in VASP, in the small cell (96 atoms): 1,308 s on 32 vCPUs (Intel Xeon).", "r²SCAN single point at another spin, in VASP, in the small cell (96 atoms): 225 s on 32 vCPUs (Intel Xeon)."]}